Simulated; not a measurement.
{"subject": "Diffusion of Sn in place of Ni, with one Ni vacancy, along the (011) twin boundary of NiSi (MnP type)", "series": ["Vacancies, alone or with a guest, diffusing along the (011) twin boundary of NiSi (MnP type), in which the moving element changes", "Diffusion of Sn in place of Ni, with one Ni vacancy, along grain boundaries of NiSi (MnP type), in which the boundary changes"], "method": "Plane-wave PAW r²SCAN, at a cutoff of 480 eV, with no spin–orbit coupling, zero-point energy, tunnelling or entropy. The periodic cell has 160 sites and one defect, 8.3 Å from its images. Its size is fixed, as are the atoms at its second boundary, 14.4 Å away. The perfect crystal's cell has 96 sites, and meshes that are about as dense. A learned potential proposed the defect's forms and the hops between them, some of several atoms at once, within about 4.5 Å of the boundary. An optimiser of ours then relaxed on r²SCAN's forces the forms that might be lowest, and the forms and saddles of the lowest routes, aiming at 0.03 eV/Å, on 6 k-points and with a Gaussian smearing of 0.25 eV. Those runs had no spin. It passed by those of the host's hops that the potential, corrected by the case's DFT results, put about 0.3 eV or more under their route's top. Hops in which atoms pass from site to site in a ring round the cell, or that take an antisite about half its width from the rest of the defect, were left out. Each relaxed hop was traced from end to end, in steps that move no atom by more than about 1 Å, so a short one may have no points but its ends and its top. No frequencies were calculated. Each energy is a single point on 31 k-points, with a search for lower electronic states, extrapolated from a smearing of 0.15 eV. There the program solves a few k-points and interpolates to the rest, and the search's trials take a coarser mesh. The other methods are such single points on r²SCAN's deciding structures, on 31 k-points, scaled to their own volume of NiSi: PBEsol (360 eV, lengths × 0.9978) and RPBE (360 eV, lengths × 1.0162). Lengths, charges and moments are r²SCAN's. A route is a chain of hops that carries Sn on without end, at least partly along the named direction, and its migration barrier is its highest point over that defect's lowest form. A guest and its vacancy or extra atom travel together, within about half the cell's width, so routes on which they part are left out. Of the host's atoms only Ni was sent from site to site, so forms and routes with antisites weren't sought, though any that turned up count. They could raise or lower the barrier. Each migration barrier counts from the lowest state in its own cell, so where the boundary binds the mover it can have a higher one than the crystal and still carry more.", "known_errors": "In random cases without a gap, a second search, twice as hard and on another potential, changed the easiest direction's value by 0.03 eV on average (2% of the mean value), and by over 0.1 eV in 4 of 32, and the other direction's by 0.02 eV on average (1% of the mean value), and by over 0.1 eV in 3 of 32. In tests, mostly of metals' grain boundaries, a new search in a cell of about twice the area changed the easiest direction's value by 0.15 eV on average (8% of the mean value), and by over 0.1 eV in 7 of 12, and the other direction's by 0.13 eV on average (6% of the mean value), and by over 0.1 eV in 3 of 11. One ordered boundary or interface at 0 K isn't a real one, which is more disordered and has many routes. ", "lab_check": "Too few measurements could be compared to pass or fail our migration barriers in conducting compounds. The mean error of r²SCAN was 1.56 eV for 3 loosely measured activation energies of guests in films of TiN (205% of their size, with all of ours too high). Such measurements disagree widely, and a film may have open gaps between its grains.", "clean_boundary": {"method": "r²SCAN", "crystal": "MnP type", "disorientation_deg": 62.13, "energy_J_m2": 0.279, "excess_volume_A": 0.04, "work_of_separation_J_m2": 3.16, "roomiest_hole_radius_A": 1.95, "roomiest_hole_radius_in_the_bulk_A": 1.93, "repeat_in_coincidence_cells": 1, "found_by": "A search of 854 trials on interatomic potentials, ranked by the learned PET-MAD, varied the grains' slide, the boundary's number of atoms and its repeat, at the crystal's composition. r²SCAN relaxed the lowest candidates, and this is the lowest of those that ended soundly, or the simplest that ties with it."}, "doubts": ["Some of these results are doubtful; see the notes after them."], "in_the_perfect_crystal": [{"defect": "Sn in place of Ni, with one Ni vacancy", "searched": {"PET-MAD": {"starts": 44, "forms": 31, "paths": 132}, "r²SCAN": {"forms": 4, "paths": 3, "further_tops_looked_at": 1}}, "forms": [{"form": "A", "Sn": {"neighbours_A": {"Ni": [2.42, 2.44, 2.47, 2.65], "Si": [2.78, 2.86, 2.99, 3.0, 3.01]}, "next_atom_beyond_those_A": 3.06, "Voronoi_volume_A3": 16.5, "from_the_nearest_Ni_site_A": 1.79, "Bader_charge_e": 0.56}, "antisites": ["Si on Ni, 4.2 Å from the empty site", "Sn on Si, 2.3 Å from the empty site"], "element_of_the_empty_site": "Ni", "emptiest_Ni_site_before_it_was_emptied": {"neighbours_A": {"Si": [2.26, 2.31, 2.31, 2.36, 2.39, 2.39], "Ni": [2.64, 2.64, 2.69, 2.69]}, "next_atom_beyond_those_A": 3.34, "Voronoi_volume_A3": 11.5}, "nearest_atom_to_that_site_now_A": 0.1, "Sn_to_that_A": 2.68, "host_atoms_well_off_their_sites": 1, "over_the_lowest_form_eV": {"r²SCAN": 0.0}}, {"form": "B", "Sn": {"neighbours_A": {"Si": [2.55, 2.58, 2.59, 2.6, 2.65, 2.74], "Ni": [2.63, 2.65, 2.65]}, "next_atom_beyond_those_A": 3.34, "Voronoi_volume_A3": 15.3, "from_the_nearest_Ni_site_A": 0.07, "Bader_charge_e": 0.32}, "emptiest_Ni_site_before_it_was_emptied": {"neighbours_A": {"Si": [2.26, 2.31, 2.31, 2.36, 2.39, 2.39], "Ni": [2.64, 2.64, 2.69, 2.69]}, "next_atom_beyond_those_A": 3.34, "Voronoi_volume_A3": 11.5}, "nearest_atom_to_that_site_now_A": 2.2, "Sn_to_that_A": 2.62, "over_the_lowest_form_eV": {"r²SCAN": 0.79}}, {"form": "C", "Sn": {"neighbours_A": {"Si": [2.56, 2.56, 2.59, 2.61, 2.71, 2.73], "Ni": [2.62, 2.62, 2.67, 2.84]}, "next_atom_beyond_those_A": 3.57, "Voronoi_volume_A3": 14.6, "from_the_nearest_Ni_site_A": 0.16, "Bader_charge_e": 0.32}, "emptiest_Ni_site_before_it_was_emptied": {"neighbours_A": {"Si": [2.26, 2.31, 2.31, 2.36, 2.39, 2.39], "Ni": [2.64, 2.64, 2.69, 2.69]}, "next_atom_beyond_those_A": 3.34, "Voronoi_volume_A3": 11.5}, "nearest_atom_to_that_site_now_A": 2.09, "Sn_to_that_A": 3.2, "over_the_lowest_form_eV": {"r²SCAN": 0.83}}, {"form": "D", "Sn": {"neighbours_A": {"Ni": [2.37, 2.6, 2.6], "Si": [2.5, 2.59]}, "next_atom_beyond_those_A": 2.93, "Voronoi_volume_A3": 17.1, "from_the_nearest_Ni_site_A": 1.89, "Bader_charge_e": 0.57}, "emptiest_Ni_site_before_it_was_emptied": {"neighbours_A": {"Si": [2.26, 2.31, 2.31, 2.36, 2.39, 2.39], "Ni": [2.64, 2.64, 2.69, 2.69]}, "next_atom_beyond_those_A": 3.34, "Voronoi_volume_A3": 11.5}, "nearest_atom_to_that_site_now_A": 1.89, "Sn_to_that_A": 1.89, "host_atoms_well_off_their_sites": 1, "over_the_lowest_form_eV": {"r²SCAN": 2.15}}], "main_hops": [{"hop": 1, "between_forms": ["C", "D"], "atoms_that_move_A": [["Sn", 1.8], ["Si", 1.67]], "Sn_at_the_top": {"neighbours_A": {"Ni": [2.38, 2.47], "Si": [2.49, 2.67, 2.82, 2.83, 2.93]}, "next_atom_beyond_those_A": 3.25, "Voronoi_volume_A3": 17.3, "Bader_charge_e": 0.54}, "top_over_its_two_ends_eV": {"r²SCAN": [1.51, 0.19]}, "top_over_the_lowest_form_eV": {"r²SCAN": 2.34}}, {"hop": 2, "between_forms": ["C", "B"], "atoms_that_move_A": [["Ni", 2.78]], "Ni_at_the_top": {"neighbours_A": {"Si": [2.19, 2.22, 2.25]}, "next_atom_beyond_those_A": 2.53, "Voronoi_volume_A3": 14.1, "Bader_charge_e": -0.41}, "top_over_its_two_ends_eV": {"r²SCAN": [1.65, 1.7]}, "top_over_the_lowest_form_eV": {"r²SCAN": 2.48}}], "lowest_route_in_any_direction": {"hops_in_a_repeat": 10, "repeat_A": 3.34, "highest_hop": 2, "migration_barrier_eV": {"r²SCAN": 2.48, "PBEsol": 2.46, "RPBE": 2.21}}}], "at_the_boundary": [{"defect": "Sn in place of Ni, with one Ni vacancy", "searched": {"PET-MAD": {"starts": 83, "forms": 200, "paths": 474}, "r²SCAN": {"forms": 23, "paths": 12, "further_tops_looked_at": 15}}, "forms": [{"form": "A", "Sn": {"height_A": 0.94, "neighbours_A": {"Ni": [2.42, 2.44, 2.45, 2.64], "Si": [2.85, 2.97, 2.98, 3.03]}, "next_atom_beyond_those_A": 3.1, "Voronoi_volume_A3": 17.3, "from_the_nearest_Ni_site_A": 1.85, "Bader_charge_e": 0.63}, "antisites": ["Si on Ni, 4.1 Å from the empty site", "Sn on Si, 2.3 Å from the empty site"], "element_of_the_empty_site": "Ni", "emptiest_Ni_site_before_it_was_emptied": {"height_A": 0.0, "neighbours_A": {"Si": [2.32, 2.32, 2.34, 2.34, 2.52, 2.52], "Ni": [2.6, 2.64, 2.64, 2.91, 2.91]}, "next_atom_beyond_those_A": 3.45, "Voronoi_volume_A3": 12.0}, "nearest_atom_to_that_site_now_A": 0.38, "Sn_to_that_A": 2.79, "host_atoms_well_off_their_sites": 1, "over_the_lowest_form_eV": {"r²SCAN": 0.0}}, {"form": "B", "Sn": {"height_A": 1.9, "neighbours_A": {"Ni": [2.44, 2.48, 2.52, 2.56]}, "next_atom_beyond_those_A": 2.85, "Voronoi_volume_A3": 16.9, "from_the_nearest_Ni_site_A": 1.77, "Bader_charge_e": 0.59}, "antisites": ["Si on Ni, 4.1 Å from the empty site", "Sn on Si, 2.2 Å from the empty site"], "element_of_the_empty_site": "Ni", "emptiest_Ni_site_before_it_was_emptied": {"height_A": 2.69, "neighbours_A": {"Si": [2.22, 2.3, 2.33, 2.36, 2.38, 2.38], "Ni": [2.62, 2.66, 2.73]}, "next_atom_beyond_those_A": 2.91, "Voronoi_volume_A3": 11.6}, "nearest_atom_to_that_site_now_A": 0.39, "Sn_to_that_A": 2.76, "host_atoms_well_off_their_sites": 1, "over_the_lowest_form_eV": {"r²SCAN": 0.08}}, {"form": "C", "Sn": {"height_A": 0.97, "neighbours_A": {"Ni": [2.41, 2.53, 2.57, 2.58], "Si": [2.62, 2.66, 2.81, 2.95, 3.08]}, "next_atom_beyond_those_A": 3.17, "Voronoi_volume_A3": 15.5, "from_the_nearest_Ni_site_A": 2.05, "Bader_charge_e": 0.49}, "antisites": ["Si on Ni, 3.9 Å from the empty site", "Sn on Si, 2.4 Å from the empty site"], "element_of_the_empty_site": "Ni", "emptiest_Ni_site_before_it_was_emptied": {"height_A": 0.0, "neighbours_A": {"Si": [2.32, 2.32, 2.34, 2.34, 2.52, 2.52], "Ni": [2.6, 2.64, 2.64, 2.91, 2.91]}, "next_atom_beyond_those_A": 3.45, "Voronoi_volume_A3": 12.0}, "nearest_atom_to_that_site_now_A": 0.26, "Sn_to_that_A": 2.72, "host_atoms_well_off_their_sites": 1, "over_the_lowest_form_eV": {"r²SCAN": 0.67}}, {"form": "D", "Sn": {"height_A": 2.93, "neighbours_A": {"Si": [2.51, 2.53, 2.54, 2.62, 2.74, 2.85], "Ni": [2.64, 2.95, 2.95]}, "next_atom_beyond_those_A": 3.47, "Voronoi_volume_A3": 16.5, "from_the_nearest_Ni_site_A": 0.24, "Bader_charge_e": 0.32}, "emptiest_Ni_site_before_it_was_emptied": {"height_A": 2.69, "neighbours_A": {"Si": [2.22, 2.3, 2.33, 2.36, 2.38, 2.38], "Ni": [2.62, 2.66, 2.73]}, "next_atom_beyond_those_A": 2.91, "Voronoi_volume_A3": 11.6}, "nearest_atom_to_that_site_now_A": 2.02, "Sn_to_that_A": 2.45, "over_the_lowest_form_eV": {"r²SCAN": 0.98}}, {"form": "E", "Sn": {"height_A": 0.0, "neighbours_A": {"Si": [2.51, 2.51, 2.57, 2.57, 2.73, 2.74], "Ni": [2.66, 2.66, 2.7]}, "next_atom_beyond_those_A": 3.26, "Voronoi_volume_A3": 14.8, "from_the_nearest_Ni_site_A": 0.08, "Bader_charge_e": 0.25}, "emptiest_Ni_site_before_it_was_emptied": {"height_A": 0.0, "neighbours_A": {"Si": [2.32, 2.32, 2.34, 2.34, 2.52, 2.52], "Ni": [2.6, 2.64, 2.64, 2.91, 2.91]}, "next_atom_beyond_those_A": 3.45, "Voronoi_volume_A3": 12.0}, "nearest_atom_to_that_site_now_A": 1.91, "Sn_to_that_A": 3.81, "over_the_lowest_form_eV": {"r²SCAN": 1.29}}, {"form": "F", "Sn": {"height_A": 2.44, "neighbours_A": {"Ni": [2.56, 2.65, 2.69, 3.12], "Si": [2.63, 2.66, 2.68, 2.72, 2.86, 2.97]}, "next_atom_beyond_those_A": 3.31, "Voronoi_volume_A3": 16.4, "from_the_nearest_Ni_site_A": 0.58, "Bader_charge_e": 0.44}, "emptiest_Ni_site_before_it_was_emptied": {"height_A": 3.07, "neighbours_A": {"Si": [2.26, 2.29, 2.33, 2.34, 2.38, 2.38], "Ni": [2.62, 2.66, 2.7, 2.73]}, "next_atom_beyond_those_A": 3.32, "Voronoi_volume_A3": 11.5}, "nearest_atom_to_that_site_now_A": 2.03, "Sn_to_that_A": 3.37, "host_atoms_well_off_their_sites": 1, "over_the_lowest_form_eV": {"r²SCAN": 1.41}}, {"form": "G", "Sn": {"height_A": 2.22, "neighbours_A": {"Ni": [2.5, 2.52, 2.57], "Si": [2.58, 2.77, 2.86, 3.05, 3.11]}, "next_atom_beyond_those_A": 3.23, "Voronoi_volume_A3": 17.6, "from_the_nearest_Ni_site_A": 2.03, "Bader_charge_e": 0.52}, "antisites": ["Sn on Si, 2.4 Å from the empty site"], "atoms_between_sites": ["Si", "Si"], "element_of_the_empty_site": "Ni", "emptiest_Ni_site_before_it_was_emptied": {"height_A": 3.07, "neighbours_A": {"Si": [2.26, 2.29, 2.33, 2.34, 2.38, 2.38], "Ni": [2.62, 2.66, 2.7, 2.73]}, "next_atom_beyond_those_A": 3.32, "Voronoi_volume_A3": 11.5}, "nearest_atom_to_that_site_now_A": 1.98, "Sn_to_that_A": 2.29, "host_atoms_well_off_their_sites": 2, "over_the_lowest_form_eV": {"r²SCAN": 1.72}}, {"form": "H", "Sn": {"height_A": 3.12, "neighbours_A": {"Ni": [2.45, 2.68, 2.69, 2.87], "Si": [2.51, 2.6, 2.65, 2.79, 2.85, 2.89]}, "next_atom_beyond_those_A": 3.35, "Voronoi_volume_A3": 15.8, "from_the_nearest_Ni_site_A": 0.1, "Bader_charge_e": 0.43}, "emptiest_Ni_site_before_it_was_emptied": {"height_A": 2.69, "neighbours_A": {"Si": [2.22, 2.3, 2.33, 2.36, 2.38, 2.38], "Ni": [2.62, 2.66, 2.73]}, "next_atom_beyond_those_A": 2.91, "Voronoi_volume_A3": 11.6}, "nearest_atom_to_that_site_now_A": 1.99, "Sn_to_that_A": 3.81, "host_atoms_well_off_their_sites": 1, "over_the_lowest_form_eV": {"r²SCAN": 1.75}}], "main_hops": [{"hop": 1, "between_forms": ["C", "E"], "atoms_that_move_A": [["Sn", 2.03], ["Si", 1.82]], "Sn_at_the_top": {"height_A": 0.2, "neighbours_A": {"Si": [2.46, 2.56, 2.61, 2.7, 2.87, 3.02], "Ni": [2.5, 2.81]}, "next_atom_beyond_those_A": 3.3, "Voronoi_volume_A3": 16.7, "Bader_charge_e": 0.32}, "top_over_its_two_ends_eV": {"r²SCAN": [1.16, 0.54]}, "top_over_the_lowest_form_eV": {"r²SCAN": 1.83}}, {"hop": 2, "between_forms": ["F", "G"], "atoms_that_move_A": [["Si", 3.0], ["Si", 1.57], ["Sn", 1.47]], "Sn_at_the_top": {"height_A": 2.4, "neighbours_A": {"Si": [2.49, 2.69, 2.76, 2.87, 2.94, 2.97], "Ni": [2.51, 2.53, 2.98, 3.12]}, "next_atom_beyond_those_A": 3.48, "Voronoi_volume_A3": 17.1, "Bader_charge_e": 0.41}, "top_over_its_two_ends_eV": {"r²SCAN": [0.97, 0.66]}, "top_over_the_lowest_form_eV": {"r²SCAN": 2.38}}, {"hop": 3, "between_forms": ["H", "D"], "atoms_that_move_A": [["Ni", 2.43]], "Ni_at_the_top": {"height_A": 2.11, "neighbours_A": {"Si": [2.18, 2.2, 2.23, 2.57, 2.79], "Ni": [2.39, 2.6], "Sn": [2.55]}, "next_atom_beyond_those_A": 3.09, "Voronoi_volume_A3": 12.8, "Bader_charge_e": -0.54}, "top_over_its_two_ends_eV": {"r²SCAN": [0.74, 1.52]}, "top_over_the_lowest_form_eV": {"r²SCAN": 2.49}}], "lowest_route_along_[100]": {"hops_in_a_repeat": 12, "repeat_A": {"[100]": 5.11, "[01-1]": 0.0}, "highest_hop": 1, "migration_barrier_eV": {"r²SCAN": 1.83, "PBEsol": 1.8, "RPBE": 1.56}}, "lowest_route_along_[01-1]": {"hops_in_a_repeat": 24, "repeat_A": {"[100]": 0.0, "[01-1]": 6.5}, "highest_hop": 3, "migration_barrier_eV": {"r²SCAN": 2.49, "PBEsol": 2.51, "RPBE": 2.23}}}], "result": {"in the perfect crystal": {"migration_barrier_eV": {"r²SCAN": 2.48, "PBEsol": 2.46, "RPBE": 2.21}}, "along [100]": {"migration_barrier_eV": {"r²SCAN": 1.83, "PBEsol": 1.8, "RPBE": 1.56}}, "along [01-1]": {"migration_barrier_eV": {"r²SCAN": 2.49, "PBEsol": 2.51, "RPBE": 2.23}}, "segregation_energy_eV_negative_if_bound": {"r²SCAN": -0.8, "PBEsol": -0.71, "RPBE": -0.67}, "easiest_top_over_the_lowest_state_in_the_perfect_crystal_eV": {"r²SCAN": 1.03, "PBEsol": 1.1, "RPBE": 0.9}, "easiest_direction_less_the_perfect_crystal_eV": {"r²SCAN": -0.65, "PBEsol": -0.66, "RPBE": -0.64}, "agreement": "The methods agree on the sign. In r²SCAN, PBEsol and RPBE the migration barrier is lower along the boundary. They span 0.02 eV, or 3% of the largest.", "with_the_segregation_energy_counted": {"about": "That difference plus the segregation energy is the change in the activation energy of the flux that this defect carries, while it's dilute and in equilibrium with the perfect crystal. A strongly bound one soon fills its sites, and then gains less. Another defect may carry more.", "easiest_direction_less_the_perfect_crystal_eV": {"r²SCAN": -1.46, "PBEsol": -1.36, "RPBE": -1.31}, "agreement": "The methods agree on the sign. In r²SCAN, PBEsol and RPBE that flux has a lower activation energy along the boundary. They span 0.15 eV, or 10% of the largest."}, "log10_rates": {"about": "The common logarithm of (kT/h) exp(−E/kT), per second, with that migration barrier as E. The prefactor is assumed, and entropies and correlation are left out, so it may be off by a few powers of ten. It's for a defect that is already there.", "at_100_C": {"easiest direction": {"r²SCAN": -11.8, "PBEsol": -11.4, "RPBE": -8.2, "spread": 3.6}, "perfect crystal": {"r²SCAN": -20.6, "PBEsol": -20.3, "RPBE": -17.0, "spread": 3.6}}, "at_400_C": {"easiest direction": {"r²SCAN": -0.6, "PBEsol": -0.3, "RPBE": 1.5, "spread": 2.1}, "perfect crystal": {"r²SCAN": -5.4, "PBEsol": -5.3, "RPBE": -3.4, "spread": 2.0}}}}, "structures": {"of": "Sn in place of Ni, with one Ni vacancy, at the boundary, relaxed in r²SCAN", "cell_A": [[5.111, 6.4961, 0.0], [-5.111, 6.4961, 0.0], [0.0, 0.0, 28.746]], "boundary_at_z_A": 14.37, "symbols": "Si Si Si Si Si Si Si Si Si Si Si Si Si Si Si Si Ni Ni Ni Ni Ni Ni Ni Ni Si Si Si Si Si Si Si Si Si Si Si Si Si Si Si Si Si Si Si Si Si Si Si Si Si Si Si Si Si Si Si Si Si Si Si Si Si Si Si Si Si Si Si Si Si Si Si Si Si Si Si Si Si Si Si Si Si Si Si Si Si Si Si Si Ni Ni Ni Ni Ni Ni Ni Ni Ni Ni Ni Ni Ni Ni Ni Ni Ni Ni Ni Ni Ni Ni Ni Ni Ni Ni Ni Ni Ni Ni Ni Ni Ni Ni Ni Ni Ni Ni Ni Ni Ni Ni Ni Ni Ni Ni Ni Ni Ni Ni Ni Ni Ni Ni Ni Ni Ni Ni Ni Ni Ni Ni Ni Ni Ni Ni Ni Ni Ni Ni Sn", "lowest_form_A": [[4.71, 0.76, 0.95], [0.4, 4.01, 0.95], [2.26, 5.54, 1.96], [2.85, 2.29, 1.96], [4.82, 2.29, 26.79], [0.29, 5.54, 26.79], [2.96, 0.76, 27.8], [2.15, 4.01, 27.8], [4.71, 7.26, 0.95], [0.4, 10.51, 0.95], [2.26, 12.04, 1.96], [2.85, 8.79, 1.96], [4.82, 8.79, 26.79], [0.29, 12.04, 26.79], [2.96, 7.26, 27.8], [2.15, 10.51, 27.8], [1.28, 5.98, 0.0], [3.83, 2.73, 0.0], [3.83, 5.33, 0.0], [1.28, 2.09, 0.0], [1.28, 12.48, 0.0], [3.83, 9.23, 0.0], [3.83, 11.83, 0.0], [1.28, 8.58, 0.0], [0.34, 5.6, 3.82], [4.76, 2.35, 3.82], [2.92, 3.99, 4.77], [2.18, 0.74, 4.77], [4.73, 4.06, 6.67], [0.36, 0.81, 6.67], [2.9, 5.7, 7.63], [2.18, 2.44, 7.62], [4.72, 5.75, 9.52], [0.35, 2.52, 9.5], [2.16, 4.18, 10.48], [2.91, 0.9, 10.46], [0.3, 4.17, 12.41], [4.75, 0.96, 12.32], [1.97, 6.01, 13.47], [2.84, 2.33, 13.32], [0.36, 5.68, 15.28], [3.8, 4.46, 14.0], [2.8, 0.83, 16.33], [2.24, 4.1, 16.44], [4.72, 0.79, 18.24], [0.36, 4.09, 18.24], [2.19, 2.45, 19.2], [2.9, 5.72, 19.26], [0.38, 2.4, 21.13], [4.76, 5.64, 21.13], [2.2, 0.77, 22.08], [2.92, 4.03, 22.08], [0.38, 0.72, 23.98], [4.74, 3.97, 23.98], [2.91, 2.34, 24.93], [2.21, 5.59, 24.93], [0.34, 12.09, 3.82], [4.76, 8.84, 3.82], [2.92, 10.49, 4.77], [2.18, 7.24, 4.77], [4.74, 10.55, 6.66], [0.37, 7.3, 6.67], [2.91, 12.19, 7.62], [2.19, 8.94, 7.63], [4.75, 12.25, 9.55], [0.34, 9.01, 9.51], [2.23, 10.64, 10.45], [2.92, 7.38, 10.5], [0.4, 10.7, 12.18], [4.83, 7.45, 12.38], [2.09, 12.25, 13.32], [2.88, 8.92, 13.4], [0.35, 12.2, 15.43], [4.7, 8.99, 15.33], [2.96, 7.32, 16.42], [2.22, 10.54, 16.31], [4.76, 7.31, 18.3], [0.39, 10.5, 18.3], [2.26, 8.97, 19.34], [2.92, 12.18, 19.2], [0.35, 8.91, 21.12], [4.77, 12.16, 21.12], [2.19, 7.28, 22.07], [2.94, 10.52, 22.1], [0.38, 7.22, 23.98], [4.75, 10.46, 23.98], [2.9, 8.84, 24.93], [2.22, 12.08, 24.93], [1.22, 0.96, 2.67], [3.89, 4.21, 2.67], [3.79, 0.42, 3.06], [1.32, 3.66, 3.06], [3.86, 5.94, 5.56], [1.24, 2.69, 5.55], [3.79, 2.1, 5.89], [1.31, 5.36, 5.89], [1.22, 4.4, 8.38], [3.87, 1.14, 8.38], [1.3, 0.56, 8.74], [3.77, 3.81, 8.74], [1.23, 6.11, 11.32], [3.84, 2.84, 11.25], [3.75, 5.5, 11.65], [1.31, 2.27, 11.56], [1.23, 1.12, 14.45], [1.37, 3.78, 14.37], [3.91, 5.38, 17.25], [1.2, 2.17, 17.13], [1.31, 6.02, 17.41], [3.78, 2.73, 17.5], [1.25, 0.5, 20.01], [3.87, 3.76, 20.0], [1.32, 4.34, 20.34], [3.79, 1.09, 20.33], [3.88, 2.08, 22.86], [1.24, 5.33, 22.86], [3.8, 5.92, 23.19], [1.32, 2.67, 23.2], [3.88, 0.41, 25.69], [1.24, 3.66, 25.69], [1.34, 0.96, 26.07], [3.78, 4.21, 26.07], [1.22, 7.46, 2.67], [3.89, 10.71, 2.67], [3.79, 6.91, 3.06], [1.31, 10.16, 3.06], [3.87, 12.44, 5.56], [1.23, 9.19, 5.56], [3.79, 8.6, 5.89], [1.31, 11.85, 5.9], [1.23, 10.89, 8.38], [3.86, 7.64, 8.4], [1.31, 7.06, 8.76], [3.79, 10.31, 8.73], [1.23, 12.6, 11.2], [3.87, 9.32, 11.28], [3.77, 12.0, 11.64], [1.32, 8.75, 11.58], [3.84, 7.0, 14.35], [1.27, 10.39, 14.24], [-1.39, 6.9, 14.28], [3.81, 10.84, 14.33], [3.86, 11.91, 17.09], [1.34, 8.6, 17.37], [1.31, 12.46, 17.5], [3.81, 9.25, 17.46], [1.23, 7.02, 19.98], [3.92, 10.27, 20.02], [1.34, 10.85, 20.38], [3.82, 7.59, 20.4], [3.88, 8.57, 22.87], [1.25, 11.82, 22.86], [3.81, 12.42, 23.19], [1.32, 9.17, 23.19], [3.87, 6.91, 25.68], [1.24, 10.16, 25.68], [1.34, 7.46, 26.08], [3.78, 10.71, 26.07], [5.12, 2.13, 15.31]], "top_of_the_easiest_route_A": [[4.71, 0.76, 0.95], [0.4, 4.01, 0.95], [2.26, 5.54, 1.96], [2.85, 2.29, 1.96], [4.82, 2.29, 26.79], [0.29, 5.54, 26.79], [2.96, 0.76, 27.8], [2.15, 4.01, 27.8], [4.71, 7.26, 0.95], [0.4, 10.51, 0.95], [2.26, 12.04, 1.96], [2.85, 8.79, 1.96], [4.82, 8.79, 26.79], [0.29, 12.04, 26.79], [2.96, 7.26, 27.8], [2.15, 10.51, 27.8], [1.28, 5.98, 0.0], [3.83, 2.73, 0.0], [3.83, 5.33, 0.0], [1.28, 2.09, 0.0], [1.28, 12.48, 0.0], [3.83, 9.23, 0.0], [3.83, 11.83, 0.0], [1.28, 8.58, 0.0], [0.34, 5.59, 3.82], [4.76, 2.34, 3.82], [2.93, 3.97, 4.77], [2.18, 0.72, 4.76], [4.74, 4.03, 6.66], [0.37, 0.78, 6.66], [2.91, 5.64, 7.62], [2.19, 2.4, 7.62], [4.75, 5.71, 9.51], [0.33, 2.46, 9.49], [2.16, 4.08, 10.45], [2.91, 0.85, 10.47], [0.25, 4.12, 12.4], [4.8, 0.89, 12.17], [2.23, 5.62, 13.38], [2.75, 3.04, 13.14], [0.41, 5.68, 15.4], [4.19, 4.1, 15.05], [2.88, 0.94, 16.72], [2.09, 4.19, 16.48], [4.79, 0.98, 18.27], [0.34, 4.15, 18.33], [2.22, 2.53, 19.26], [2.93, 5.74, 19.19], [0.36, 2.44, 21.12], [4.76, 5.7, 21.12], [2.19, 0.81, 22.08], [2.93, 4.06, 22.09], [0.37, 0.75, 23.98], [4.74, 3.99, 23.98], [2.9, 2.35, 24.93], [2.21, 5.6, 24.93], [0.35, 12.08, 3.82], [4.77, 8.84, 3.81], [2.92, 10.46, 4.76], [2.18, 7.21, 4.77], [4.74, 10.52, 6.65], [0.36, 7.28, 6.66], [2.92, 12.16, 7.62], [2.2, 8.9, 7.62], [4.75, 12.21, 9.51], [0.37, 8.97, 9.5], [2.21, 10.58, 10.47], [2.94, 7.31, 10.47], [0.41, 10.63, 12.32], [4.76, 7.36, 12.38], [2.24, 12.18, 13.36], [2.94, 8.95, 13.43], [0.66, 12.43, 15.37], [4.74, 8.9, 15.35], [2.79, 7.46, 16.3], [2.29, 10.66, 16.36], [4.71, 7.36, 18.26], [0.36, 10.63, 18.26], [2.19, 8.99, 19.2], [2.94, 12.26, 19.26], [0.37, 8.94, 21.11], [4.76, 12.19, 21.14], [2.19, 7.3, 22.08], [2.92, 10.56, 22.09], [0.38, 7.24, 23.98], [4.74, 10.49, 23.98], [2.9, 8.84, 24.93], [2.21, 12.09, 24.93], [1.22, 0.96, 2.67], [3.89, 4.21, 2.67], [3.79, 0.41, 3.06], [1.32, 3.66, 3.06], [3.87, 5.92, 5.56], [1.24, 2.67, 5.56], [3.79, 2.08, 5.89], [1.31, 5.33, 5.89], [1.22, 4.35, 8.38], [3.88, 1.1, 8.38], [1.32, 0.52, 8.74], [3.79, 3.76, 8.74], [1.26, 6.0, 11.28], [3.89, 2.83, 11.22], [3.78, 5.41, 11.59], [1.29, 2.17, 11.54], [1.28, 1.19, 14.06], [1.15, 3.8, 14.43], [3.9, 5.52, 17.01], [1.19, 2.26, 17.24], [1.31, 6.1, 17.5], [3.77, 2.94, 17.42], [1.24, 0.57, 20.0], [3.89, 3.82, 20.02], [1.32, 4.4, 20.38], [3.8, 1.14, 20.36], [3.88, 2.1, 22.86], [1.24, 5.36, 22.86], [3.8, 5.95, 23.19], [1.32, 2.7, 23.19], [3.87, 0.42, 25.69], [1.24, 3.66, 25.69], [1.34, 0.96, 26.08], [3.77, 4.21, 26.08], [1.22, 7.46, 2.67], [3.89, 10.71, 2.67], [3.8, 6.91, 3.06], [1.31, 10.15, 3.06], [3.87, 12.42, 5.55], [1.24, 9.16, 5.55], [3.79, 8.57, 5.88], [1.32, 11.82, 5.89], [1.25, 10.85, 8.39], [3.87, 7.59, 8.37], [1.32, 7.01, 8.74], [3.79, 10.27, 8.73], [1.24, 12.53, 11.27], [3.86, 9.24, 11.28], [3.77, 11.94, 11.58], [1.38, 8.68, 11.58], [3.88, 6.87, 14.43], [1.27, 10.32, 14.4], [1.4, 7.52, 14.32], [3.82, 10.84, 14.41], [3.9, 11.96, 17.2], [1.23, 8.78, 17.14], [1.31, 12.56, 17.52], [3.81, 9.29, 17.48], [1.25, 7.05, 20.0], [3.86, 10.3, 20.02], [1.32, 10.88, 20.35], [3.79, 7.63, 20.35], [3.87, 8.6, 22.86], [1.24, 11.86, 22.85], [3.8, 12.44, 23.2], [1.32, 9.19, 23.18], [3.87, 6.92, 25.69], [1.24, 10.16, 25.69], [1.34, 7.46, 26.08], [3.77, 10.71, 26.08], [4.04, 1.28, 14.58]]}, "notes_on_the_results": {"doubts": ["For Sn in place of Ni, with one Ni vacancy, at the boundary: its lowest form has an atom on another element's site, and might come apart. Such forms weren't sought systematically, so other cells may have one that was missed. In r²SCAN, at the relaxations' settings, it lies 0.51 eV under the lowest relaxed form with none, from which its barriers would be that much lower.", "For Sn in place of Ni, with one Ni vacancy, at the boundary: its route along [100] passes a form with an atom on another element's site, and such routes weren't sought systematically.", "For Sn in place of Ni, with one Ni vacancy, at the boundary: its route along [01-1] passes a form with an atom on another element's site, and such routes weren't sought systematically.", "For Sn in place of Ni, with one Ni vacancy, in the perfect crystal: its lowest form has an atom on another element's site, and might come apart. Such forms weren't sought systematically, so other cells may have one that was missed. In r²SCAN, at the relaxations' settings, it lies 0.79 eV under the lowest relaxed form with none, from which its barriers would be that much lower. Its routes don't pass that form, so its barriers assume equilibrium between the forms, and leaving it may take more."]}, "run_times": ["search for forms and paths on the learned potential PET-MAD (159 atoms): 5,385 s on 16 vCPUs (Intel Xeon).", "r²SCAN relaxations of forms, paths and saddles in the DFT code, 13 runs (159 atoms): 10 to 158 s each on one H100.", "force constants on the learned potential PET-MAD, from which DFT's optimiser starts, 11 runs (159 atoms): 44 to 374 s each on 8 vCPUs (AMD EPYC, Intel Xeon).", "search for forms and paths on the learned potential PET-MAD, 12 runs (95 to 159 atoms): 2 to 1,009 s each on 8 vCPUs (AMD EPYC, Intel Xeon).", "r²SCAN single point, with a search for lower electronic states, in the DFT code, 11 runs (159 atoms): 44 to 60 s each on one H100.", "PBEsol stresses of the perfect crystal, for its lattice, in the DFT code (8 atoms): 54 s on 16 vCPUs (AMD EPYC).", "PBEsol single point, with a search for lower electronic states, in the DFT code, 3 runs (159 atoms): 21 to 24 s each on one H100.", "RPBE stresses of the perfect crystal, for its lattice, in the DFT code (8 atoms): 49 s on 16 vCPUs (AMD EPYC).", "RPBE single point, with a search for lower electronic states, in the DFT code, 4 runs (159 to 160 atoms): 20 to 32 s each on one H100.", "r²SCAN single point, with a search for lower electronic states, in the DFT code (160 atoms): 42 s on one H200.", "PBEsol single point, with a search for lower electronic states, in the DFT code (160 atoms): 29 s on one H200.", "r²SCAN relaxations of forms, paths and saddles in the DFT code, 8 runs (95 atoms): 90 to 644 s each on 8 vCPUs (AMD EPYC 9755).", "r²SCAN single point, with a search for lower electronic states, in the DFT code, 7 runs (95 to 96 atoms): 413 to 715 s each on 8 vCPUs (AMD EPYC, AMD EPYC 9755).", "PBEsol single point, with a search for lower electronic states, in the DFT code, 3 runs (95 to 96 atoms): 172 to 250 s each on 8 vCPUs (AMD EPYC, AMD EPYC 9755).", "RPBE single point, with a search for lower electronic states, in the DFT code, 3 runs (95 to 96 atoms): 156 to 308 s each on 8 vCPUs (AMD EPYC, AMD EPYC 9755)."]}